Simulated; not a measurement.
{"series": "The 180° wall on (100), with the tetragonal pattern kept and the polar layers in register, moving so that each oxygen stays within its own tetrahedron of cations, in Hf₀.₅Zr₀.₅O₂ (ordered, in planes that alternate along c), on its own relaxed lattice, with a defect at (0.25, 0.75, 0.25) of the non-polar parent's cell, in a supercell of 192 sites", "what_changes": "the defect", "about": "These values are gathered from the members' own records, and the series may have further members that aren't given here. A pair of members is compared in the methods that have both. The methods disagree on it if two put it in opposite orders, each by more than any stated margin, and it's otherwise too close to tell if one is within that margin. Signs are counted likewise. A percentage is null where the mean size is within the margin. Agreement between methods doesn't show that they're right.", "quantities": [{"quantity": "the defect's binding energy to the wall, in eV", "methods_and_checks": ["Plane-wave PAW DFT at 0 K in the DFT code. The structures are r²SCAN+rVV10's, and the other methods are single points on those, scaled to their own lattices. No measured binding energy was found. In cells of 1.5 to 2.25 times the area, those of 54 cases in wurtzites changed on average by 7% of their mean size (one more took another form), three in PbTiO₃ by 27% and nine in HfO₂ by 23%."], "members": [{"member": "N in place of O, with a charge of −1", "note": "A free wall's step shifts one domain by 0.6 Å against the other. The fixed cell hinders that, which favours places midway through a step. The clean barrier in this cell is 11% below that of the same wall in its narrowest cell, for equal areas.", "r²SCAN+rVV10": -0.056, "r²SCAN": -0.056, "PBEsol": -0.041, "LDA": -0.034, "HSE06": -0.035}, {"member": "a proton bound to O, with a charge of +1", "note": "In 1 of the 13 states, which are marked below, the proton is hopping between two oxygens. Their energies include that hop, so no binding, barrier or difference between the domains is given that would rest on them. A free wall's step shifts one domain by 0.6 Å against the other. The fixed cell hinders that, which favours places midway through a step. The clean barrier in this cell is 11% below that of the same wall in its narrowest cell, for equal areas.", "r²SCAN+rVV10": 0.065, "r²SCAN": 0.071, "PBEsol": 0.062, "LDA": 0.074, "HSE06": 0.065}, {"member": "a vacancy of O, neutral", "note": "From 1 of its places all or part of the flat wall leant or moved, as it relaxed or in the search for lower forms. A free wall's step shifts one domain by 0.6 Å against the other. The fixed cell hinders that, which favours places midway through a step. The clean barrier in this cell is 11% below that of the same wall in its narrowest cell, for equal areas.", "r²SCAN+rVV10": 0.135, "r²SCAN": 0.133, "PBEsol": 0.082, "LDA": 0.081, "HSE06": 0.133}, {"member": "a vacancy of O, with a charge of +2", "note": "In 1 of the 7 relaxed structures, which are marked below, a host atom lies over 1 Å from its place in the clean cell, so the defect has changed its form there. Any value that rests on them includes that change, which in so narrow a cell can take in a whole layer of oxygen. Such a layer can be half reversed, so the wall's stated distances are then only nominal, a lower form at one place may have been refused as another's, and one step's barrier isn't like for like with other defects'. The potential steps by 0.03 V at the wall, and the periodic cell distorts that, which can move this charged defect's energies by about 0.03 eV. From 3 of its places all or part of the flat wall leant or moved, as it relaxed or in the search for lower forms. A free wall's step shifts one domain by 0.6 Å against the other. The fixed cell hinders that, which favours places midway through a step. The clean barrier in this cell is 11% below that of the same wall in its narrowest cell, for equal areas.", "r²SCAN+rVV10": 0.857, "r²SCAN": 0.75, "PBEsol": 0.701, "LDA": 0.774, "HSE06": 0.659}], "agreement": {"margin": 0.02, "all methods": {"on_each_member's_sign": {"agree": 4, "disagree": 0}, "on_each_pair's_order": {"agree": 5, "disagree": 0, "too_close_to_tell": 1}}, "r²SCAN against r²SCAN+rVV10": {"on_each_member's_sign": {"agree": 4, "disagree": 0}, "on_each_pair's_order": {"agree": 6, "disagree": 0}, "mean_difference": -0.0257, "mean_absolute_difference_as_percent_of_the_mean_size": 10.3, "mean_absolute_difference_in_changes_between_members_as_percent_of_their_mean_size": 12.1}, "PBEsol against r²SCAN+rVV10": {"on_each_member's_sign": {"agree": 4, "disagree": 0}, "on_each_pair's_order": {"agree": 5, "disagree": 0, "too_close_to_tell": 1}, "mean_difference": -0.0493, "mean_absolute_difference_as_percent_of_the_mean_size": 20.4, "mean_absolute_difference_in_changes_between_members_as_percent_of_their_mean_size": 20.0}, "LDA against r²SCAN+rVV10": {"on_each_member's_sign": {"agree": 4, "disagree": 0}, "on_each_pair's_order": {"agree": 5, "disagree": 0, "too_close_to_tell": 1}, "mean_difference": -0.0265, "mean_absolute_difference_as_percent_of_the_mean_size": 15.1, "mean_absolute_difference_in_changes_between_members_as_percent_of_their_mean_size": 13.5}, "HSE06 against r²SCAN+rVV10": {"on_each_member's_sign": {"agree": 4, "disagree": 0}, "on_each_pair's_order": {"agree": 6, "disagree": 0}, "mean_difference": -0.0447, "mean_absolute_difference_as_percent_of_the_mean_size": 19.9, "mean_absolute_difference_in_changes_between_members_as_percent_of_their_mean_size": 23.5}}}, {"quantity": "the barrier of the step through the defect, as the mean of its two directions, less the clean wall's, in eV", "methods_and_checks": ["Plane-wave PAW DFT at 0 K in the DFT code. The structures are r²SCAN+rVV10's, and the other methods are single points on those, scaled to their own lattices. These barriers are for a periodic cell, and none has been checked against a measurement. In AlN eight defects' effects on one changed by 100% of their mean size, on average, in a cell of twice the area."], "members": [{"member": "N in place of O, with a charge of −1", "note": "A free wall's step shifts one domain by 0.6 Å against the other. The fixed cell hinders that, which favours places midway through a step. The clean barrier in this cell is 11% below that of the same wall in its narrowest cell, for equal areas. Switching carries the defect along, and a wall that leaves it behind wasn't calculated.", "r²SCAN+rVV10": -0.001, "r²SCAN": -0.013, "PBEsol": -0.01, "LDA": -0.002, "HSE06": -0.03}, {"member": "a vacancy of O, neutral", "note": "From 1 of its places all or part of the flat wall leant or moved, as it relaxed or in the search for lower forms. A free wall's step shifts one domain by 0.6 Å against the other. The fixed cell hinders that, which favours places midway through a step. The clean barrier in this cell is 11% below that of the same wall in its narrowest cell, for equal areas. Switching carries the defect along, and a wall that leaves it behind wasn't calculated.", "r²SCAN+rVV10": -0.24, "r²SCAN": -0.229, "PBEsol": -0.233, "LDA": -0.253, "HSE06": -0.218}], "agreement": {"margin": 0.02, "all methods": {"on_each_member's_sign": {"agree": 1, "disagree": 0, "too_close_to_tell": 1}, "on_each_pair's_order": {"agree": 1, "disagree": 0}}, "r²SCAN against r²SCAN+rVV10": {"on_each_member's_sign": {"agree": 1, "disagree": 0, "too_close_to_tell": 1}, "on_each_pair's_order": {"agree": 1, "disagree": 0}, "mean_difference": -0.0005, "mean_absolute_difference_as_percent_of_the_mean_size": 9.5, "mean_absolute_difference_in_changes_between_members_as_percent_of_their_mean_size": 9.6}, "PBEsol against r²SCAN+rVV10": {"on_each_member's_sign": {"agree": 1, "disagree": 0, "too_close_to_tell": 1}, "on_each_pair's_order": {"agree": 1, "disagree": 0}, "mean_difference": -0.001, "mean_absolute_difference_as_percent_of_the_mean_size": 6.6, "mean_absolute_difference_in_changes_between_members_as_percent_of_their_mean_size": 6.7}, "LDA against r²SCAN+rVV10": {"on_each_member's_sign": {"agree": 1, "disagree": 0, "too_close_to_tell": 1}, "on_each_pair's_order": {"agree": 1, "disagree": 0}, "mean_difference": -0.007, "mean_absolute_difference_as_percent_of_the_mean_size": 5.8, "mean_absolute_difference_in_changes_between_members_as_percent_of_their_mean_size": 5.0}, "HSE06 against r²SCAN+rVV10": {"on_each_member's_sign": {"agree": 1, "disagree": 0, "too_close_to_tell": 1}, "on_each_pair's_order": {"agree": 1, "disagree": 0}, "mean_difference": -0.0035, "mean_absolute_difference_as_percent_of_the_mean_size": 21.2, "mean_absolute_difference_in_changes_between_members_as_percent_of_their_mean_size": 21.3}}}, {"quantity": "the highest climb to pass the defect, in the harder direction, less the clean wall's barrier, in eV", "methods_and_checks": ["Plane-wave PAW DFT at 0 K in the DFT code. The structures are r²SCAN+rVV10's, and the other methods are single points on those, scaled to their own lattices. These barriers are for a periodic cell, and none has been checked against a measurement. In AlN eight defects' effects on one changed by 100% of their mean size, on average, in a cell of twice the area."], "members": [{"member": "N in place of O, with a charge of −1", "note": "A free wall's step shifts one domain by 0.6 Å against the other. The fixed cell hinders that, which favours places midway through a step. The clean barrier in this cell is 11% below that of the same wall in its narrowest cell, for equal areas. Switching carries the defect along, and a wall that leaves it behind wasn't calculated.", "r²SCAN+rVV10": 0.124, "r²SCAN": 0.11, "PBEsol": 0.097, "LDA": 0.106, "HSE06": 0.089}, {"member": "a vacancy of O, neutral", "note": "From 1 of its places all or part of the flat wall leant or moved, as it relaxed or in the search for lower forms. A free wall's step shifts one domain by 0.6 Å against the other. The fixed cell hinders that, which favours places midway through a step. The clean barrier in this cell is 11% below that of the same wall in its narrowest cell, for equal areas. Switching carries the defect along, and a wall that leaves it behind wasn't calculated.", "r²SCAN+rVV10": 0.166, "r²SCAN": 0.154, "PBEsol": 0.097, "LDA": 0.096, "HSE06": 0.135}, {"member": "a vacancy of O, with a charge of +2", "note": "In 1 of the 7 relaxed structures, which are marked below, a host atom lies over 1 Å from its place in the clean cell, so the defect has changed its form there. Any value that rests on them includes that change, which in so narrow a cell can take in a whole layer of oxygen. Such a layer can be half reversed, so the wall's stated distances are then only nominal, a lower form at one place may have been refused as another's, and one step's barrier isn't like for like with other defects'. The potential steps by 0.03 V at the wall, and the periodic cell distorts that, which can move this charged defect's energies by about 0.03 eV. From 3 of its places all or part of the flat wall leant or moved, as it relaxed or in the search for lower forms. A free wall's step shifts one domain by 0.6 Å against the other. The fixed cell hinders that, which favours places midway through a step. The clean barrier in this cell is 11% below that of the same wall in its narrowest cell, for equal areas. Band 4 has a well on its way. Between its images the highest climbs, upwards and downwards, are 0.63 and 0.21 eV in r²SCAN+rVV10, while the other values count only its top and its ends. Switching carries the defect along, and a wall that leaves it behind wasn't calculated.", "r²SCAN+rVV10": 0.926, "r²SCAN": 0.817, "PBEsol": 0.757, "LDA": 0.85, "HSE06": 0.708}], "agreement": {"margin": 0.02, "all methods": {"on_each_member's_sign": {"agree": 3, "disagree": 0}, "on_each_pair's_order": {"agree": 2, "disagree": 0, "too_close_to_tell": 1}}, "r²SCAN against r²SCAN+rVV10": {"on_each_member's_sign": {"agree": 3, "disagree": 0}, "on_each_pair's_order": {"agree": 3, "disagree": 0}, "mean_difference": -0.045, "mean_absolute_difference_as_percent_of_the_mean_size": 11.1, "mean_absolute_difference_in_changes_between_members_as_percent_of_their_mean_size": 12.1}, "PBEsol against r²SCAN+rVV10": {"on_each_member's_sign": {"agree": 3, "disagree": 0}, "on_each_pair's_order": {"agree": 2, "disagree": 0, "too_close_to_tell": 1}, "mean_difference": -0.0883, "mean_absolute_difference_as_percent_of_the_mean_size": 21.8, "mean_absolute_difference_in_changes_between_members_as_percent_of_their_mean_size": 17.7}, "LDA against r²SCAN+rVV10": {"on_each_member's_sign": {"agree": 3, "disagree": 0}, "on_each_pair's_order": {"agree": 2, "disagree": 0, "too_close_to_tell": 1}, "mean_difference": -0.0547, "mean_absolute_difference_as_percent_of_the_mean_size": 13.5, "mean_absolute_difference_in_changes_between_members_as_percent_of_their_mean_size": 7.2}, "HSE06 against r²SCAN+rVV10": {"on_each_member's_sign": {"agree": 3, "disagree": 0}, "on_each_pair's_order": {"agree": 3, "disagree": 0}, "mean_difference": -0.0947, "mean_absolute_difference_as_percent_of_the_mean_size": 23.4, "mean_absolute_difference_in_changes_between_members_as_percent_of_their_mean_size": 23.3}}}]}